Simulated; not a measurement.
{"formula": "CaY3Ni14", "space_group": "R3m", "property": "orbital make-up of the electronic states", "method": {"name": "r²SCAN, with Löwdin's projections of the states", "program": "our DFT code", "known_error": "In our tests on 61 crystals, our DFT code and VASP agreed within 0.05 eV on a centre and 1 point on a share nine times in ten, but another choice of orbitals often changes a share by 10 to 60% of itself, and typically moves a centre by 0.1 eV, or by 0.3 for an early metal's d and 0.7 for a metal's p."}, "notes": ["Our DFT code projects the states on free atoms' orbitals, made orthogonal by Löwdin's method, and our own script averages over energy, so counts and shares are approximate.", "A shell's centre is the mean energy of the middle 80% of its filled states, over all its element's atoms, and its marks are the means around their 10% and 90% points. Its count includes its share of the bonds, so a formally empty shell has one too.", "Energies are from the Fermi level, and states are counted down to −12 eV, or −17 for Y 4d. A shell may have gaps between its marks, so its centre is a mean and needn't be a level. Weight in a distant band can pull a mark far out, and the centre too.", "Densities of states are of both spins, and are converged to about 5%, except beside narrow peaks and in dips. Those at the Fermi level are averaged over about 0.1 eV, so beside a steep edge they take in its tail.", "The rest of the states lies in shells that aren't named, such as most elements' outer s, or in no orbital, as between the atoms. Most metals' empty p shells aren't projected on, so their neighbours' counts and shares take in part of that weight.", "The empty d shell of Ca is projected on for the shares, and not for the counts.", "The d shells of Ca and Y are wide enough to take in part of the neighbours' states, so their weight in the filled states and at the Fermi level can be too high."], "caution": "The crystal's structure or ground state is in some doubt; see the notes after the results.", "structure": {"cell": {"a": 4.894, "c": 35.923}, "sites": [["Ca", "3a", 0, 0, -0.0001], ["Y", "3a", 0, 0, 0.0957], ["Y", "3a", 0, 0, 0.198], ["Y", "3a", 0, 0, 0.2955], ["Ni", "3a", 0, 0, 0.4257], ["Ni", "3a", 0, 0, 0.5352], ["Ni", "3a", 0, 0, 0.6474], ["Ni", "3a", 0, 0, 0.7594], ["Ni", "3a", 0, 0, 0.8689], ["Ni", "9b", 0.1667, 0.8333, 0.3719], ["Ni", "9b", 0.1667, 0.8333, 0.4806], ["Ni", "9b", 0.1665, 0.8335, 0.5895]], "relaxed_in": "r²SCAN", "starting_structure": "a guess, made by putting other elements into another crystal's structure, and relaxing or resizing it with learned potentials"}, "values": {"filled_shells": {"Y 4d": {"electrons_per_atom": 2.3, "centre_eV": -2.71, "lower_mark_eV": -4.9, "upper_mark_eV": -0.8}, "Ni 3d": {"electrons_per_atom": 8.9, "centre_eV": -1.94, "lower_mark_eV": -3.5, "upper_mark_eV": -0.6}}, "states_at_the_fermi_level_per_eV_per_atom": 0.76, "mean_states_per_eV_per_atom_in_ranges_from_the_fermi_level": {"−1.5 to 0 eV": 1.91, "−0.3 to 0 eV": 0.78, "0 to 0.3 eV": 0.71, "0 to 1.5 eV": 0.59}, "shares_at_the_fermi_level_percent": {"Ni 3d": 76, "Y 4d": 8, "Ca 3d": 1, "the rest": 15}, "states_at_the_fermi_level_per_eV_per_atom_of_its_element": {"Ca 3d": 0.17, "Y 4d": 0.34, "Ni 3d": 0.75}}, "ground_state": {"method": "r²SCAN", "program": "our DFT code", "energy_above_hull_meV_per_atom": 2, "magnetic_order": "ferromagnetic", "kind_of_order_is_decided_in_this_method": false}, "notes_on_the_results": {"notes": ["Within 1.5 eV of the Fermi level the density of states, per eV and atom and averaged over about 0.1 eV, is highest (2.81) at −1.00 eV. Within 1.5 eV of the Fermi level it is lowest (0.42) at +0.65 eV.", "The remaining notes are on the crystal's structure and ground state.", "The magnetic order is undecided, since the lowest states are too close to rank with confidence. DFT often gives a metal weak moments that the real one lacks, so this one's may not be real."]}, "run_times": {"this_property": ["Our DFT code, r²SCAN single point with density of states, 2 runs (18 atoms, 9×9×9 k-mesh, 16×16×16 k-mesh for the density of states, spin-polarised): 16 to 18 min each on 16 vCPUs (AMD EPYC).", "Of these, the runs added for the analysis of the shells (methods run: r²SCAN) used 4.4 vCPU-hours.", "Of these, the runs added for the analysis of the Fermi level (methods run: r²SCAN) used 4.9 vCPU-hours.", "A calculation may also rest on runs that weren't added for it."]}}